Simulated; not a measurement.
{"formula": "Li3Lu(BO3)2", "space_group": "P2_1/c", "property": "Bader charges", "method": {"name": "r²SCAN, with Bader's analysis of the density", "program": "our DFT code", "known_error": "In our tests on over 100 crystals, our DFT code's and VASP's mean charges of an element differed by 0.01 e in the median, and by about 0.3 e at most, in perchlorates, where our DFT code's match a calculation with all the electrons."}, "notes": ["A Bader charge is not an oxidation state: in a salt it's usually smaller, and in an alloy it also counts how the atoms share the space.", "Our own script averages the atoms' charges, and gives any maximum of the density on a bond between two like atoms of a non-metal or metalloid to those atoms.", "The remaining notes are on the crystal's structure and ground state.", "The gap in r²SCAN is typically 20 to 30% too narrow, by our tests."], "values": {"mean_charges_e": {"Li": 0.9, "Lu": 2.25, "B": 2.41, "O": -1.63}, "mean_basin_volumes_Å3": {"Li": 3.2, "Lu": 11.9, "B": 1.5, "O": 16.2}}, "structure": {"cell": {"a": 4.788, "b": 6.111, "c": 9.512, "beta": 118.99}, "sites": [["Li", "2a", 0, 0, 0], ["Li", "4e", 0.3137, 0.2488, 0.7953], ["Lu", "2c", 0, 0, 0.5], ["B", "4e", 0.3903, 0.684, 0.3772], ["O", "4e", 0.1162, 0.7255, 0.3852], ["O", "4e", 0.3181, 0.2446, 0.9954], ["O", "4e", 0.3834, 0.578, 0.247]], "relaxed_in": "r²SCAN", "starting_structure": "a guess, made by putting other elements into another crystal's structure, and relaxing or resizing it with learned potentials"}, "ground_state": {"method": "r²SCAN", "program": "our DFT code", "energy_above_hull_meV_per_atom": 7, "magnetic_order": "none"}, "run_times": {"this_property": ["Our DFT code, r²SCAN single point with Bader charges (24 atoms, 144 k-points): 39 s on 16 vCPUs (Intel Xeon)."]}}